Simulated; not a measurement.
{"series": "W clusters on monolayer MoTe₂", "what_changes": "the number of atoms", "about": "These values are gathered from the members' own records, and the series may have further members that aren't given here. A pair of members is compared in the methods that have both. The methods disagree on it if two put it in opposite orders, each by more than any stated margin, and it's otherwise too close to tell if one is within that margin. Signs are counted likewise. A percentage is null where the mean size is within the margin. Agreement between methods doesn't show that they're right.", "quantities": [{"quantity": "heaped less flat, for the whole cluster (positive if flat is lower), in eV", "methods_and_checks": ["Slab DFT in our DFT code, on the lowest flat and heaped clusters that a search with learned potentials and DFT found. Each semilocal method relaxed those, and any hybrid's or VASP's values are single points. A positive binding is a gain. One that breaks or much stretches a bond of the slab counts as reacted, and is used only where no other was found, or where most clusters react. A cluster is heaped if an atom sits on top of others, or stands over 1.2 Å above one and clearly further from the slab, so an upright one counts. Any other is called flat, and can be tilted, puckered or even three-dimensional. Either may be a saddle. This method missed our own marks against measurements. In r²SCAN+rVV10, dimers' binding on metals had a median error of 47% (0.09 eV; always guessing the measured median gives 34%), too strong in 6 of 14, with the right sign in 10 of 11 changes over 0.1 eV. Lone atoms' binding, nearly all on metals, had a median error of 26% (0.53 eV; always guessing the measured median gives 15%), too strong in 21 of 26, with the right sign in 48 of 62 changes over 0.1 eV. Whether the flat cluster of six is the lower gave the observed wetting in 50 of 59 pairs, and wrongly said 'wets' in 9 and 'does not wet' in 0, while guessing that metals alone are wetted gets 50. No nitride, silica or passivated face was among these. The search can miss a form's lowest cluster, and the slab, its mesh or a sheet's cell can be too small. A search of twice the effort from another seed, on 25 random pairs whose surface mostly stays intact, ended over 0.1 eV lower for 8 of 129 structures and as much higher for 1 (by at most 1.2 eV, or 11% of that one's binding against free atoms). It found 6 forms that the first hadn't, and missed 3. With a denser mesh (and a metal one layer thicker) or a wider sheet, the binding per atom of 12 clusters of four against free atoms moved by at most 0.09 eV (2%). Heaped less flat moved by at most 0.11 eV (10% of its mean size), but for one case whose new search missed the lowest heap, by 2.0 eV."], "members": [{"member": "2 atoms", "note": "A reacted structure lies 7.2 eV lower in r²SCAN+rVV10. Its own record lists doubts.", "r²SCAN+rVV10": 0.12, "PBEsol": 0.21, "rev-vdW-DF2": 0.2, "HSE06+D3(BJ)": 0.15}, {"member": "3 atoms", "note": "Its flat form's atoms differ in height by 1.0 Å, so that form isn't a level layer. A reacted structure lies 8.5 eV lower in r²SCAN+rVV10. Its own record lists doubts.", "r²SCAN+rVV10": 0.22, "PBEsol": 0.12, "rev-vdW-DF2": 0.08}, {"member": "4 atoms", "note": "A reacted structure lies 9.8 eV lower in r²SCAN+rVV10. Its own record lists doubts.", "r²SCAN+rVV10": -0.83, "PBEsol": -1.06, "rev-vdW-DF2": -0.84, "HSE06+D3(BJ)": -0.82}, {"member": "5 atoms", "note": "Its flat form's atoms differ in height by 1.1 Å, so that form isn't a level layer. A reacted structure lies 11.0 eV lower in r²SCAN+rVV10. Its own record lists doubts.", "r²SCAN+rVV10": -2.55, "PBEsol": -2.43, "rev-vdW-DF2": -2.4}, {"member": "6 atoms", "note": "A reacted structure lies 11.7 eV lower in r²SCAN+rVV10. Its own record lists doubts.", "r²SCAN+rVV10": -2.85, "PBEsol": -3.04, "rev-vdW-DF2": -2.59, "HSE06+D3(BJ)": -2.43}], "agreement": {"margin": 0.05, "all methods": {"on_each_member's_sign": {"agree": 5, "disagree": 0}, "on_each_pair's_order": {"agree": 9, "disagree": 1}}, "PBEsol against r²SCAN+rVV10": {"on_each_member's_sign": {"agree": 5, "disagree": 0}, "on_each_pair's_order": {"agree": 9, "disagree": 1}, "mean_difference": -0.062, "mean_absolute_difference_as_percent_of_the_mean_size": 11.1, "mean_absolute_difference_in_changes_between_members_as_percent_of_their_mean_size": 11.1}, "rev-vdW-DF2 against r²SCAN+rVV10": {"on_each_member's_sign": {"agree": 5, "disagree": 0}, "on_each_pair's_order": {"agree": 9, "disagree": 1}, "mean_difference": 0.068, "mean_absolute_difference_as_percent_of_the_mean_size": 9.7, "mean_absolute_difference_in_changes_between_members_as_percent_of_their_mean_size": 10.9}, "HSE06+D3(BJ) against r²SCAN+rVV10": {"on_each_member's_sign": {"agree": 3, "disagree": 0}, "on_each_pair's_order": {"agree": 3, "disagree": 0}, "mean_difference": 0.153, "mean_absolute_difference_as_percent_of_the_mean_size": 12.1, "mean_absolute_difference_in_changes_between_members_as_percent_of_their_mean_size": 13.8}}}, {"quantity": "binding of the last atom, against a lone adatom, in eV", "methods_and_checks": ["Slab DFT in our DFT code, on the lowest flat and heaped clusters that a search with learned potentials and DFT found. Each semilocal method relaxed those, and any hybrid's or VASP's values are single points. A positive binding is a gain. One that breaks or much stretches a bond of the slab counts as reacted, and is used only where no other was found, or where most clusters react. A cluster is heaped if an atom sits on top of others, or stands over 1.2 Å above one and clearly further from the slab, so an upright one counts. Any other is called flat, and can be tilted, puckered or even three-dimensional. Either may be a saddle. This method missed our own marks against measurements. In r²SCAN+rVV10, dimers' binding on metals had a median error of 47% (0.09 eV; always guessing the measured median gives 34%), too strong in 6 of 14, with the right sign in 10 of 11 changes over 0.1 eV. Lone atoms' binding, nearly all on metals, had a median error of 26% (0.53 eV; always guessing the measured median gives 15%), too strong in 21 of 26, with the right sign in 48 of 62 changes over 0.1 eV. Whether the flat cluster of six is the lower gave the observed wetting in 50 of 59 pairs, and wrongly said 'wets' in 9 and 'does not wet' in 0, while guessing that metals alone are wetted gets 50. No nitride, silica or passivated face was among these. The search can miss a form's lowest cluster, and the slab, its mesh or a sheet's cell can be too small. A search of twice the effort from another seed, on 25 random pairs whose surface mostly stays intact, ended over 0.1 eV lower for 8 of 129 structures and as much higher for 1 (by at most 1.2 eV, or 11% of that one's binding against free atoms). It found 6 forms that the first hadn't, and missed 3. With a denser mesh (and a metal one layer thicker) or a wider sheet, the binding per atom of 12 clusters of four against free atoms moved by at most 0.09 eV (2%). Heaped less flat moved by at most 0.11 eV (10% of its mean size), but for one case whose new search missed the lowest heap, by 2.0 eV."], "members": [{"member": "2 atoms", "note": "In r²SCAN+rVV10 the lone adatom has sunk into the surface, while 2 of the 2 atoms of the cluster that the energies use lie over 1.5 Å higher. So its bindings against lone adatoms include the cost of bringing those up, and don't say how atoms bind when they meet on top of the surface. A reacted structure lies 7.2 eV lower in r²SCAN+rVV10. Its own record lists doubts.", "r²SCAN+rVV10": -4.18, "PBEsol": -3.54, "rev-vdW-DF2": -3.48, "HSE06+D3(BJ)": -5.21}, {"member": "3 atoms", "note": "In r²SCAN+rVV10 the lone adatom has sunk into the surface, while 3 of the 3 atoms of the cluster that the energies use lie over 1.5 Å higher. So its bindings against lone adatoms include the cost of bringing those up, and don't say how atoms bind when they meet on top of the surface. Its flat form's atoms differ in height by 1.0 Å, so that form isn't a level layer. A reacted structure lies 8.5 eV lower in r²SCAN+rVV10. Its own record lists doubts.", "r²SCAN+rVV10": 0.48, "PBEsol": 1.07, "rev-vdW-DF2": 0.82}, {"member": "4 atoms", "note": "In r²SCAN+rVV10 the lone adatom has sunk into the surface, while 4 of the 4 atoms of the cluster that the energies use lie over 1.5 Å higher. So its bindings against lone adatoms include the cost of bringing those up, and don't say how atoms bind when they meet on top of the surface. A reacted structure lies 9.8 eV lower in r²SCAN+rVV10. Its own record lists doubts.", "r²SCAN+rVV10": 1.14, "PBEsol": 1.67, "rev-vdW-DF2": 1.45}, {"member": "5 atoms", "note": "In r²SCAN+rVV10 the lone adatom has sunk into the surface, while 5 of the 5 atoms of the cluster that the energies use lie over 1.5 Å higher. So its bindings against lone adatoms include the cost of bringing those up, and don't say how atoms bind when they meet on top of the surface. Its flat form's atoms differ in height by 1.1 Å, so that form isn't a level layer. A reacted structure lies 11.0 eV lower in r²SCAN+rVV10. Its own record lists doubts.", "r²SCAN+rVV10": 0.96, "PBEsol": 1.13, "rev-vdW-DF2": 1.1}, {"member": "6 atoms", "note": "In r²SCAN+rVV10 the lone adatom has sunk into the surface, while 6 of the 6 atoms of the cluster that the energies use lie over 1.5 Å higher. So its bindings against lone adatoms include the cost of bringing those up, and don't say how atoms bind when they meet on top of the surface. A reacted structure lies 11.7 eV lower in r²SCAN+rVV10. Its own record lists doubts.", "r²SCAN+rVV10": 1.35, "PBEsol": 1.92, "rev-vdW-DF2": 1.5}], "agreement": {"margin": 0.05, "all methods": {"on_each_member's_sign": {"agree": 5, "disagree": 0}, "on_each_pair's_order": {"agree": 9, "disagree": 0, "too_close_to_tell": 1}}, "PBEsol against r²SCAN+rVV10": {"on_each_member's_sign": {"agree": 5, "disagree": 0}, "on_each_pair's_order": {"agree": 10, "disagree": 0}, "mean_difference": 0.5, "mean_absolute_difference_as_percent_of_the_mean_size": 30.8, "mean_absolute_difference_in_changes_between_members_as_percent_of_their_mean_size": 8.5}, "rev-vdW-DF2 against r²SCAN+rVV10": {"on_each_member's_sign": {"agree": 5, "disagree": 0}, "on_each_pair's_order": {"agree": 9, "disagree": 0, "too_close_to_tell": 1}, "mean_difference": 0.328, "mean_absolute_difference_as_percent_of_the_mean_size": 20.2, "mean_absolute_difference_in_changes_between_members_as_percent_of_their_mean_size": 11.2}}}, {"quantity": "energy per atom over the bulk metal, in eV", "methods_and_checks": ["Slab DFT in our DFT code, on the lowest flat and heaped clusters that a search with learned potentials and DFT found. Each semilocal method relaxed those, and any hybrid's or VASP's values are single points. A positive binding is a gain. One that breaks or much stretches a bond of the slab counts as reacted, and is used only where no other was found, or where most clusters react. A cluster is heaped if an atom sits on top of others, or stands over 1.2 Å above one and clearly further from the slab, so an upright one counts. Any other is called flat, and can be tilted, puckered or even three-dimensional. Either may be a saddle. This method missed our own marks against measurements. In r²SCAN+rVV10, dimers' binding on metals had a median error of 47% (0.09 eV; always guessing the measured median gives 34%), too strong in 6 of 14, with the right sign in 10 of 11 changes over 0.1 eV. Lone atoms' binding, nearly all on metals, had a median error of 26% (0.53 eV; always guessing the measured median gives 15%), too strong in 21 of 26, with the right sign in 48 of 62 changes over 0.1 eV. Whether the flat cluster of six is the lower gave the observed wetting in 50 of 59 pairs, and wrongly said 'wets' in 9 and 'does not wet' in 0, while guessing that metals alone are wetted gets 50. No nitride, silica or passivated face was among these. The search can miss a form's lowest cluster, and the slab, its mesh or a sheet's cell can be too small. A search of twice the effort from another seed, on 25 random pairs whose surface mostly stays intact, ended over 0.1 eV lower for 8 of 129 structures and as much higher for 1 (by at most 1.2 eV, or 11% of that one's binding against free atoms). It found 6 forms that the first hadn't, and missed 3. With a denser mesh (and a metal one layer thicker) or a wider sheet, the binding per atom of 12 clusters of four against free atoms moved by at most 0.09 eV (2%). Heaped less flat moved by at most 0.11 eV (10% of its mean size), but for one case whose new search missed the lowest heap, by 2.0 eV."], "members": [{"member": "2 atoms", "note": "A reacted structure lies 7.2 eV lower in r²SCAN+rVV10. Its own record lists doubts.", "r²SCAN+rVV10": 5.46, "PBEsol": 5.38, "rev-vdW-DF2": 5.13}, {"member": "3 atoms", "note": "Its flat form's atoms differ in height by 1.0 Å, so that form isn't a level layer. A reacted structure lies 8.5 eV lower in r²SCAN+rVV10. Its own record lists doubts.", "r²SCAN+rVV10": 4.6, "PBEsol": 4.43, "rev-vdW-DF2": 4.28}, {"member": "4 atoms", "note": "A reacted structure lies 9.8 eV lower in r²SCAN+rVV10. Its own record lists doubts.", "r²SCAN+rVV10": 4.01, "PBEsol": 3.81, "rev-vdW-DF2": 3.7}, {"member": "5 atoms", "note": "Its flat form's atoms differ in height by 1.1 Å, so that form isn't a level layer. A reacted structure lies 11.0 eV lower in r²SCAN+rVV10. Its own record lists doubts.", "r²SCAN+rVV10": 3.69, "PBEsol": 3.55, "rev-vdW-DF2": 3.41}, {"member": "6 atoms", "note": "A reacted structure lies 11.7 eV lower in r²SCAN+rVV10. Its own record lists doubts.", "r²SCAN+rVV10": 3.41, "PBEsol": 3.24, "rev-vdW-DF2": 3.16}], "agreement": {"margin": 0.04, "all methods": {"on_each_member's_sign": {"agree": 5, "disagree": 0}, "on_each_pair's_order": {"agree": 10, "disagree": 0}}, "PBEsol against r²SCAN+rVV10": {"on_each_member's_sign": {"agree": 5, "disagree": 0}, "on_each_pair's_order": {"agree": 10, "disagree": 0}, "mean_difference": -0.152, "mean_absolute_difference_as_percent_of_the_mean_size": 3.6, "mean_absolute_difference_in_changes_between_members_as_percent_of_their_mean_size": 5.4}, "rev-vdW-DF2 against r²SCAN+rVV10": {"on_each_member's_sign": {"agree": 5, "disagree": 0}, "on_each_pair's_order": {"agree": 10, "disagree": 0}, "mean_difference": -0.298, "mean_absolute_difference_as_percent_of_the_mean_size": 7.0, "mean_absolute_difference_in_changes_between_members_as_percent_of_their_mean_size": 4.0}}}]}